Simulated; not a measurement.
{"material": "Pm-3m YZn(110) on P-4m2 CdZnTe₂(112) [zincblende (110)]", "family": "metals on semiconductors and insulators", "design": {"substrate": "CdZnTe2", "film": "YZn", "fit": 1}, "method": "One abrupt interface between two stoichiometric slabs in vacuum, at 0 K, with the film strained to the substrate. Indices are on the axes of each space group's standard setting. Each crystal was relaxed beforehand in r²SCAN+rVV10 in VASP. The learned potential PET-MAD ranked its faces and endings, and with D3 chose the arrangement, and but for magnetic metals and some other magnets set the film's thinning and inner displacements and each slab's far face, which DFT holds as they are. r²SCAN+rVV10 in our DFT code (PAW, 480 eV, dipole correction) relaxed up to 6 Å on each side of the interface, and the same atoms of each slab alone, for up to three pairs of endings. The values are those of the pair with the highest work of separation less the cost of its two cuts, which is the potential's less what the bare slabs gain in DFT. Band edges are those of the unstrained bulk crystals in HSE06, plus any spin–orbit shift from r²SCAN in VASP, lined up by the atoms' potentials in each slab's middle, and followed to the interface along any field there.", "check_against_measurements": {"summary": "The barriers were compared with published measurements on 249 pairs, whatever face was measured and with a pair's two barriers related by its measured gap, and were 0.45 eV off for electrons and 0.53 for holes (root mean square), with the largest misses on wide gaps. Their differences between two substrates under one metal beat predicting none, though for electrons only narrowly without the gaps of over 5 eV, but those between two metals on one substrate didn't: they were 0.44 eV off against 0.38, though 70% of those measured at 0.2 eV or more had the right sign. The works were compared with those of 62 pairs, mostly from liquid drops on ceramics or glass and then raised by 28% (the median by which the solid metals' calculated surface energies exceed their liquids' measured surface tensions), and were 0.76 J/m² too high on average, most of all on nitrides, SiC and diamond, and their differences were worse than predicting none (1.04 against 0.54 J/m²). The dipole is unchecked. Where two metals' barriers were calculated to differ by 0.65 eV or more, the measured difference was typically a third of that, so a ranking of metals is the calculation's, and may not hold in real contacts. The 25 electron barriers that were calculated at 0.6 eV or less, with 1.5 eV or more for holes, were 0.5 eV too low on average. About a fifth of the library was added after this comparison: most of its magnets, ordered alloys and semimetals, every crystal of over 24 atoms, and those with Pr, Nd or a noble gas. Eleven electron barriers with those metals, seven of them Cr's, were then 0.77 eV off, or 0.43 without Cr on BN, which was 2.2 eV too low. Three more were stopped unfinished.", "properties": {"electron barrier": {"bar": "missed, with an error in a change of substrate of 0.63 eV, against a bar of 0.40 and 1.31 for predicting no change", "least_change_taken_as_resolved": "0.65 eV"}, "hole barrier": {"bar": "missed, with an error in a change of substrate of 0.80 eV, against a bar of 0.40 and 1.71 for predicting no change", "least_change_taken_as_resolved": "0.8 eV"}}, "failed": {"a barrier's change between two metals on one substrate": "an error of 0.44 eV, against a bar of 0.40 and 0.38 for predicting no change", "work of separation": "an error in a change of 1.04 J/m², against a bar of 0.45 and 0.54 for predicting no change"}}, "known_limit": "Against measurements of liquid metals on crystals with a gap, this method's works of separation did worse than predicting no change. They are those of ideal, clean faces, and can be many times the measured ones, above all on diamond, SiC and nitrides.", "warnings": ["CdZnTe₂ is a small ordered cell, which stands for a crystal whose mixed atoms are usually disordered. Its gap and band edges may differ from a random one's by a few tenths of an eV.", "Nothing tests how far the two crystals would react in time, or whether this interface could be grown. Other faces, endings or oxygen contents can give very different values."], "substrate": {"formula": "CdZnTe2", "space_group": "P-4m2", "lattice_lengths_A": [4.431, 4.431, 6.381], "face": "(112)", "cells_in_the_ending": 1, "outer_planes_before_relaxing": "CdZnTe₂, CdZnTe₂ at 2.3 Å", "on_the_relaxed_bare_face": "each element's outermost atom lies at a depth of 0.0 Å for Te, 0.9 Å for Cd and 0.9 Å for Zn", "hse06_gap_eV": 1.53, "r2scan_rvv10_gap_without_spin_orbit_coupling_eV": 1.36, "spin_orbit_coupling_included": true, "bare_ionisation_energy_eV": 5.37, "bare_electron_affinity_eV": 3.84}, "film": {"formula": "YZn", "space_group": "Pm-3m", "lattice_lengths_A": [3.553, 3.553, 3.553], "face": "(110)", "cells_in_the_ending": 1, "outer_planes_before_relaxing": "YZn, YZn at 2.5 Å", "on_the_relaxed_bare_face": "each element's outermost atom lies at a depth of 0.0 Å for Y and 0.0 Å for Zn", "note": "The lattice lengths are the unstrained crystal's, and the bare levels the strained film's.", "bare_work_function_eV": 3.69}, "fit": "3 cells of YZn(110) on 1 of CdZnTe₂(112), with [1-11] along [1-10], in 56.0 Å² and 70 atoms; the film is strained by +2.8% and +1.8% in the plane and −1.6% along its normal", "values": {"electron_barrier_eV": 0.43, "hole_barrier_eV": 1.1, "work_of_separation_J_per_m2": 1.55, "shortest_distance_across_A": 2.57, "interface_dipole_eV": -0.58}, "standard_errors": {}, "definitions": {"electron_barrier_eV": "The substrate's conduction edge less the Fermi level.", "hole_barrier_eV": "The Fermi level less the substrate's valence edge.", "work_of_separation_J_per_m2": "The energy to part the interface into two relaxed slabs, with the film still strained.", "shortest_distance_across_A": "The shortest distance between an atom of the substrate and one of the film.", "interface_dipole_eV": "How far joining raises the film's levels against the substrate's, from where a common vacuum level puts them."}, "search": ["the learned potential PET-MAD, with D3's dispersion, relaxed 32 placings, and has a work of separation of 1.56 J/m² for this one", "CdZnTe₂ ends, before relaxing and in one cell of its face, in CdZnTe₂, CdZnTe₂ at 2.3 Å", "YZn ends, before relaxing and in one cell of its face, in YZn, YZn at 2.5 Å", "CdZnTe₂'s indices are on its ordered cell's axes, and its (112) is the (110) face of its parent zincblende"], "other_endings": [], "bonding": "shortest distance across 2.57 Å (Zn–Zn, the film's atom first); contacts within 1.17 times their covalent radii and 0.7 Å of both atoms' shortest: Zn–Zn 1.8 per nm² at 2.57 Å, Zn–Cd 1.8 per nm² at 2.57 Å, Zn–Te 1.8 per nm² at 2.79 Å, Y–Zn 3.6 per nm² at 3.03–3.22 Å, Y–Te 7.1 per nm² at 3.08–3.19 Å, Y–Cd 1.8 per nm² at 3.24 Å", "structure": {"cell_A": [[6.266, 0.0, 0.0], [0.0, 8.943, 0.0], [0.0, 0.0, 46.08]], "symbols": "Te Cd Zn Te Te Cd Zn Te Te Cd Zn Te Te Cd Zn Te Te Cd Zn Te Te Cd Zn Te Te Cd Zn Te Te Cd Zn Te Te Cd Zn Te Te Cd Zn Te Y Zn Y Zn Y Zn Y Zn Y Zn Y Zn Y Zn Y Zn Y Zn Y Zn Y Zn Y Zn Y Zn Y Zn Y Zn", "substrate_atoms": 40, "positions_from_the_learned_potential_A": [[1.54, 8.49, 6.73], [2.68, 1.92, 7.54], [2.69, 6.33, 7.58], [1.32, 4.25, 6.89], [4.73, 6.3, 9.17], [0.09, 8.62, 9.13], [0.02, 4.15, 9.17], [4.75, 2.0, 9.37], [1.56, 4.1, 11.36], [3.13, 6.42, 11.47], [3.13, 1.95, 11.47], [1.57, 8.75, 11.56], [4.7, 1.9, 13.61], [0.0, 4.23, 13.71], [0.0, 8.7, 13.71], [4.7, 6.56, 13.8], [1.57, 8.65, 15.85], [3.13, 2.03, 15.94], [3.13, 6.5, 15.94], [1.57, 4.36, 16.03], [4.7, 6.45, 18.08], [0.0, 8.78, 18.18], [0.0, 4.31, 18.18], [4.7, 2.17, 18.27], [1.57, 4.26, 20.32], [3.13, 6.59, 20.41], [3.13, 2.11, 20.41], [1.57, 8.92, 20.5], [4.67, 2.07, 22.58], [0.03, 4.35, 22.64], [6.21, 8.87, 22.59], [4.73, 6.68, 22.72], [1.56, 8.8, 24.72], [3.11, 2.19, 24.91], [3.09, 6.66, 24.75], [1.54, 4.53, 25.02], [4.42, 6.63, 27.08], [0.71, 8.6, 27.35], [0.24, 4.75, 27.38], [4.78, 2.09, 27.26], [4.57, 8.66, 39.35], [1.44, 8.66, 39.33], [0.39, 7.18, 36.92], [5.62, 1.21, 36.96], [4.57, 8.66, 34.47], [1.43, 8.66, 34.47], [0.32, 7.14, 32.07], [5.65, 1.19, 31.84], [4.48, 8.72, 29.37], [1.38, 8.64, 29.83], [0.39, 2.7, 39.35], [3.53, 2.7, 39.33], [2.48, 1.21, 36.92], [1.44, 4.19, 36.96], [0.39, 2.7, 34.47], [3.52, 2.7, 34.47], [2.52, 1.21, 32.07], [1.42, 4.23, 31.96], [0.58, 2.62, 29.47], [3.68, 2.79, 29.73], [2.48, 5.68, 39.35], [5.62, 5.68, 39.33], [4.57, 4.19, 36.92], [3.53, 7.17, 36.96], [2.48, 5.68, 34.47], [5.61, 5.68, 34.47], [4.55, 4.19, 32.05], [3.46, 7.18, 31.88], [2.47, 5.69, 29.38], [5.68, 5.49, 29.7]], "relaxed_positions_A": [[1.54, 8.49, 6.73], [2.68, 1.92, 7.54], [2.69, 6.33, 7.58], [1.32, 4.25, 6.89], [4.73, 6.3, 9.17], [0.09, 8.62, 9.13], [0.02, 4.15, 9.17], [4.75, 2.0, 9.37], [1.56, 4.1, 11.36], [3.13, 6.42, 11.47], [3.13, 1.95, 11.47], [1.57, 8.75, 11.56], [4.7, 1.9, 13.61], [0.0, 4.23, 13.71], [0.0, 8.7, 13.71], [4.7, 6.56, 13.8], [1.57, 8.65, 15.85], [3.13, 2.03, 15.94], [3.13, 6.5, 15.94], [1.57, 4.36, 16.03], [4.7, 6.45, 18.08], [0.0, 8.78, 18.18], [0.0, 4.31, 18.18], [4.7, 2.17, 18.27], [1.57, 4.26, 20.32], [3.13, 6.59, 20.41], [3.13, 2.11, 20.41], [1.57, 8.92, 20.5], [4.66, 2.07, 22.58], [0.03, 4.34, 22.66], [6.2, 8.87, 22.6], [4.73, 6.68, 22.71], [1.53, 8.8, 24.71], [3.11, 2.19, 24.93], [3.08, 6.67, 24.76], [1.54, 4.52, 25.02], [4.43, 6.63, 27.06], [0.79, 8.56, 27.38], [0.2, 4.76, 27.38], [4.81, 2.11, 27.24], [4.6, 8.65, 39.37], [1.47, 8.65, 39.35], [0.42, 7.17, 36.95], [5.64, 1.2, 36.98], [4.59, 8.65, 34.49], [1.46, 8.65, 34.49], [0.32, 7.16, 32.1], [5.67, 1.18, 31.85], [4.51, 8.71, 29.38], [1.44, 8.64, 29.87], [0.42, 2.69, 39.37], [3.55, 2.69, 39.35], [2.51, 1.21, 36.95], [1.46, 4.18, 36.98], [0.42, 2.69, 34.49], [3.55, 2.69, 34.49], [2.55, 1.23, 32.09], [1.39, 4.25, 31.98], [0.58, 2.63, 29.5], [3.72, 2.76, 29.72], [2.51, 5.67, 39.37], [5.64, 5.67, 39.35], [4.6, 4.19, 36.95], [3.55, 7.17, 36.98], [2.5, 5.67, 34.49], [5.64, 5.67, 34.49], [4.58, 4.2, 32.07], [3.45, 7.2, 31.92], [2.52, 5.67, 29.42], [5.73, 5.49, 29.73]], "largest_force_eV_per_A": 0.014}, "run_times": ["structure search with the learned potential PET-MAD and D3 (70 atoms): 148 s on 16 vCPUs (AMD EPYC).", "r²SCAN+rVV10 potentials and edges of a bulk crystal in our DFT code (4 atoms): 5 s on 16 vCPUs (AMD EPYC).", "HSE06 band edges of a bulk crystal in our DFT code (4 atoms): 8 s on 16 vCPUs (AMD EPYC).", "r²SCAN+rVV10 relaxation of a slab in our DFT code, 3 runs (30 to 70 atoms): 32 to 324 s each on 16 vCPUs (AMD EPYC, Intel Xeon).", "r²SCAN+rVV10 single point of a slab in our DFT code, 3 runs (30 to 70 atoms): 50 to 287 s each on 16 vCPUs (AMD EPYC, Intel Xeon)."]}